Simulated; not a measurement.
{"property": "nucleation of a metal on a surface: a small cluster, flat against heaped", "metal": "Au", "atoms": 6, "substrate": "monolayer 1T-HfS₂", "series": ["Au clusters on monolayer 1T-HfS₂, by the number of atoms", "Clusters of 6 atoms on monolayer 1T-HfS₂, by the metal", "Clusters of 6 Au atoms, by the substrate"], "slab": "It's one free-standing layer. Its cell has 48 atoms.", "method": "Plane-wave PAW DFT, with a dipole correction, a 2×2 k-mesh and 0.03 eV of Gaussian smearing, from which the energies are extrapolated to none. r²SCAN+rVV10 (cutoff 450 eV) chose the structures. PBEsol (420 eV) and rev-vdW-DF2 (420 eV) relaxed those again wherever they give a value, with no wider search. Each of these has its own lattice constant. HSE06+D3(BJ) (420 eV) gives single points on r²SCAN+rVV10's structures. In the DFT code each final energy had a search for lower electronic states with collinear spins, which doesn't try every magnetic order. There is no spin–orbit, zero-point or thermal term, and no vibrations were calculated. The free atom is in each method's lowest state, which needn't be the real atom's.", "search": "The learned potentials PET-MAD-S v1.6.0 and PET-OMat-S v1.0.0 (with D3) and a third one relaxed 506 random, grown and altered starts, and any that split or came within 4.3 Å of its periodic image was dropped. r²SCAN+rVV10 at 450 eV on a 1×1 k-mesh shifted off Γ began to relax 19 of their low structures, and went on with 5, of which 3 had the full settings. A potential also chose some of the relaxations' steps, but every structure here ends on DFT's own forces (at most 0.06 eV/Å, or 0.08 in the other relaxed methods).", "definitions": "A cluster is heaped if an atom sits on top of others, or stands over 1.2 Å above one and clearly further from the slab, so an upright one counts. Any other is called flat, and can be tilted, puckered or even three-dimensional. Either may be a saddle. One under which a bond of the slab has parted counts apart, as reacted. Reactions, alloying and defects weren't searched for. But for their difference, the energies are of the lower of flat and heaped, and a positive binding is a gain.", "known_errors": "This method missed our own marks against measurements. In r²SCAN+rVV10, dimers' binding on metals had a median error of 47% (0.09 eV; always guessing the measured median gives 34%), too strong in 6 of 14, with the right sign in 10 of 11 changes over 0.1 eV. Lone atoms' binding, nearly all on metals, had a median error of 26% (0.53 eV; always guessing the measured median gives 15%), too strong in 21 of 26, with the right sign in 48 of 62 changes over 0.1 eV. Whether the flat cluster of six is the lower gave the observed wetting in 50 of 59 pairs, and wrongly said 'wets' in 9 and 'does not wet' in 0, while guessing that metals alone are wetted gets 50. No nitride, silica or passivated face was among these. A search of twice the effort from another seed, on 25 random pairs of this sort, ended over 0.1 eV lower for 8 of 129 structures and as much higher for 1 (by at most 1.2 eV, or 11% of that one's binding against free atoms). It found 6 forms that the first hadn't, and missed 3. With a denser mesh (and a metal one layer thicker) or a wider sheet, the binding per atom of 12 clusters of four against free atoms moved by at most 0.09 eV (2%). Heaped less flat moved by at most 0.11 eV (10% of its mean size), but for one case whose new search missed the lowest heap, by 2.0 eV.", "doubts": ["Some of these results are doubtful; see the notes after them."], "note": "Its flat form's atoms differ in height by 0.9 Å, so that form isn't a level layer.", "energies_eV": {"heaped less flat, for the whole cluster (positive if flat is lower)": {"r²SCAN+rVV10": -0.07, "PBEsol": -0.11, "rev-vdW-DF2": -0.11, "HSE06+D3(BJ)": 0.23}, "binding per atom, against lone adatoms": {"r²SCAN+rVV10": 1.27, "PBEsol": 0.77, "rev-vdW-DF2": 1.12, "HSE06+D3(BJ)": 1.25}, "binding of the last atom, against a lone adatom": {"r²SCAN+rVV10": 1.55, "PBEsol": 0.98, "rev-vdW-DF2": 1.33}, "energy per atom over the bulk metal": {"r²SCAN+rVV10": 1.31, "PBEsol": 1.17, "rev-vdW-DF2": 1.09}, "binding per atom, against free atoms": {"r²SCAN+rVV10": 2.51, "PBEsol": 2.56, "rev-vdW-DF2": 2.28, "HSE06+D3(BJ)": 2.31}, "binding against two clusters, of 4 and 2 atoms": {"r²SCAN+rVV10": 1.79, "PBEsol": 1.78, "rev-vdW-DF2": 1.51, "HSE06+D3(BJ)": 1.66}, "binding against two clusters, of 3 and 3 atoms": {"r²SCAN+rVV10": 1.64, "PBEsol": 1.47, "rev-vdW-DF2": 1.33}}, "agreement_on_the_sign": {"heaped less flat, for the whole cluster (positive if flat is lower)": "the methods disagree", "binding per atom, against lone adatoms": "all 4 methods agree"}, "structures_in_r²SCAN+rVV10": {"surface_cell_ang": [[14.53, 0.0], [7.27, 12.59]], "flat": {"shape": "three-dimensional", "raised_atoms": 0, "distances_between_neighbours_ang": [2.63, 2.63, 2.65, 2.65, 2.67, 2.67, 2.73, 2.73, 2.73], "each_atom's_nearest_in_the_slab_ang": ["S 3.12", "S 2.45", "S 2.53", "S 3.11", "S 2.47", "S 2.47"], "heights_over_the_clean_slab's_highest_atom_but_H_ang": [3.0, 2.16, 2.37, 2.99, 2.12, 2.12], "largest_move_of_a_slab_atom_but_H_ang": 0.1, "bader_charge_e": 0.11, "atoms'_Hirshfeld_moments_muB": [0.0, 0.0, 0.0, 0.0, 0.0, 0.0], "moment_of_the_cell_muB": 0.0, "highest_filled_and_lowest_empty_level_on_the_mesh_from_the_vacuum_eV": [-5.84, -5.37], "binding_within_the_cluster_lifted_off_and_frozen_eV": 12.45, "binding_of_that_frozen_cluster_to_the_slab_eV": 2.54, "distance_to_its_periodic_image_ang": 9.2, "atoms_from_its_middle_ang": ["Au 0.05 -1.55 0.54", "Au -2.46 -1.42 -0.30", "Au 1.33 0.77 -0.09", "Au -1.32 0.82 0.53", "Au -0.13 2.99 -0.34", "Au 2.52 -1.60 -0.34"], "nearest_slab_atoms_ang": ["S -3.48 -2.01 -2.45", "S 0.14 4.25 -2.44", "S 3.75 -2.01 -2.44", "S 1.94 1.12 -2.52", "S -1.68 1.10 -2.54", "S 0.11 -2.00 -2.54"]}, "heaped": {"shape": "planar", "raised_atoms": 3, "distances_between_neighbours_ang": [2.6, 2.6, 2.6, 2.6, 2.67, 2.67, 2.67, 2.67, 2.84], "each_atom's_nearest_in_the_slab_ang": ["S 2.42", "S 4.84", "S 4.84", "S 2.42", "S 6.81", "S 2.37"], "heights_over_the_clean_slab's_highest_atom_but_H_ang": [2.22, 4.5, 4.5, 2.22, 6.68, 2.23], "largest_move_of_a_slab_atom_but_H_ang": 0.13, "bader_charge_e": 0.04, "atoms'_Hirshfeld_moments_muB": [0.0, 0.0, 0.0, 0.0, 0.0, 0.0], "moment_of_the_cell_muB": 0.0, "highest_filled_and_lowest_empty_level_on_the_mesh_from_the_vacuum_eV": [-5.73, -5.36], "binding_within_the_cluster_lifted_off_and_frozen_eV": 12.81, "binding_of_that_frozen_cluster_to_the_slab_eV": 2.24, "distance_to_its_periodic_image_ang": 9.2, "atoms_from_its_middle_ang": ["Au 1.39 -2.28 -1.50", "Au 0.67 -1.26 0.77", "Au -0.75 1.21 0.77", "Au -1.28 2.35 -1.50", "Au -0.08 -0.05 2.95", "Au 0.05 0.03 -1.49"], "nearest_slab_atoms_ang": ["S 0.11 0.06 -3.86", "S 1.91 -3.07 -3.73", "S -1.70 3.19 -3.73"]}}, "states_in_HSE06+D3(BJ)": {"flat": {"moment_of_the_cell_muB": 0.0, "highest_filled_and_lowest_empty_level_on_the_mesh_from_the_vacuum_eV": [-5.9, -5.23]}, "heaped": {"moment_of_the_cell_muB": 0.0, "highest_filled_and_lowest_empty_level_on_the_mesh_from_the_vacuum_eV": [-5.84, -5.27]}, "clean slab": {"band_edges_from_the_vacuum_on_a_3x3_mesh_through_Gamma_eV": [-7.02, -4.89]}, "D3's_part_of_heaped_less_flat_which_can_jump_with_coordination_eV": 0.79}, "lone_adatom": {"binding_against_the_free_atom_eV": {"r²SCAN+rVV10": 1.24, "PBEsol": 1.79, "rev-vdW-DF2": 1.16, "HSE06+D3(BJ)": 1.05}, "in_r²SCAN+rVV10": {"each_atom's_nearest_in_the_slab_ang": ["S 2.39, S 2.39, S 2.39"], "heights_over_the_clean_slab's_highest_atom_but_H_ang": [0.76], "largest_move_of_a_slab_atom_but_H_ang": 0.24, "bader_charge_e": 0.11, "atoms'_Hirshfeld_moments_muB": [0.0], "moment_of_the_cell_muB": 0.0, "work_function_eV": 4.86}}, "free_atom's_unpaired_electrons": {"r²SCAN+rVV10": 1.0, "PBEsol": 1.0, "rev-vdW-DF2": 1.0, "HSE06+D3(BJ)": 1.0}, "bulk_metal_cohesive_energy_eV": {"r²SCAN+rVV10": 3.82, "PBEsol": 3.73, "rev-vdW-DF2": 3.37}, "clean_slab_in_r²SCAN+rVV10": {"band_edges_from_the_vacuum_on_a_3x3_mesh_through_Gamma_eV": [-6.71, -5.08]}, "other_runs": "Those of the lone adatom, the clean slab and the other references are in this pair's record of two atoms, and each smaller cluster's in its own.", "notes_on_the_results": {"doubts": ["With 1 Au a reacted structure lies lower in r²SCAN+rVV10, so the intact ones that the energies use are only metastable.", "The program questioned the state or energy of the lone adatom in HSE06+D3(BJ) (excitonic_instability)."]}, "run_times": ["relaxations with a learned potential, and not DFT, 5 runs (54 atoms): 1 to 31 s each on one shared H100.", "search for a cluster's structures on the learned potential PET-MAD-S v1.6.0 (54 atoms): 250 s on 8 vCPUs (AMD EPYC).", "search for a cluster's structures on the learned potential PET-OMat-S v1.0.0 (54 atoms): 172 s on 8 vCPUs (AMD EPYC).", "r²SCAN+rVV10 points of a first look at a cluster, in the DFT code, 8 runs (54 atoms): 96 to 221 s each on 8 vCPUs (AMD EPYC, AMD EPYC 9755, Intel Xeon).", "r²SCAN+rVV10 points of a first look at a cluster (first steps chosen on PET-MAD-S v1.6.0, corrected to them), in the DFT code, 4 runs (54 atoms): 100 to 393 s each on 8 vCPUs (AMD EPYC, AMD EPYC 9755).", "r²SCAN+rVV10 points of a first look at a cluster (first steps chosen on PET-OMat-S v1.0.0, corrected to them), in the DFT code, 7 runs (54 atoms): 97 to 311 s each on 8 vCPUs (AMD EPYC, AMD EPYC 9755, Intel Xeon).", "r²SCAN+rVV10 points that relax a cluster (first steps chosen on PET-OMat-S v1.0.0, corrected to them), in the DFT code (54 atoms): 44 s on 8 vCPUs (AMD EPYC 9755).", "r²SCAN+rVV10 points that relax a cluster, in the DFT code, 2 runs (54 atoms): 38 to 59 s each on 8 vCPUs (AMD EPYC 9755).", "r²SCAN+rVV10 points that relax a cluster (first steps chosen on PET-MAD-S v1.6.0, corrected to them), in the DFT code (54 atoms): 104 s on 8 vCPUs (AMD EPYC 9755).", "r²SCAN+rVV10 points that relax a cluster, with the search for lower states (first steps chosen on PET-MAD-S v1.6.0, corrected to them), in the DFT code (54 atoms): 359 s on 16 vCPUs (AMD EPYC).", "r²SCAN+rVV10 points that relax a cluster, with the search for lower states (first steps chosen on PET-OMat-S v1.0.0, corrected to them), in the DFT code (54 atoms): 310 s on 16 vCPUs (AMD EPYC).", "r²SCAN+rVV10 points that relax a cluster, with the search for lower states, in the DFT code (54 atoms): 367 s on 16 vCPUs (Intel Xeon).", "PBEsol points that relax a cluster, with the search for lower states (first steps chosen on PET-MAD-S v1.6.0, corrected to them), in the DFT code (54 atoms): 210 s on 16 vCPUs (AMD EPYC).", "rev-vdW-DF2 points that relax a cluster, with the search for lower states (first steps chosen on PET-MAD-S v1.6.0, corrected to them), in the DFT code (54 atoms): 253 s on 16 vCPUs (Intel Xeon).", "HSE06+D3(BJ) single point of a cluster on its slab, with the search for lower states, in the DFT code, 2 runs (54 atoms): 1,278 to 1,344 s each on 32 vCPUs (Intel Xeon).", "r²SCAN+rVV10 single points of a cluster lifted off its slab, with the search for lower states, in the DFT code, 2 runs (6 atoms): 65 to 104 s each on 8 vCPUs (AMD EPYC 9755).", "PBEsol points that relax a cluster, with the search for lower states, in the DFT code (54 atoms): 155 s on 16 vCPUs (Intel Xeon).", "rev-vdW-DF2 points that relax a cluster, with the search for lower states, in the DFT code (54 atoms): 169 s on 16 vCPUs (AMD EPYC)."]}